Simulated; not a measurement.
{"series": "Core-level shifts of the host's atoms around a guest on a site of Ga in wurtzite GaN", "what_changes": "the guest and the charge, and with them at times the shape or the kind of site", "about": "These values are gathered from the members' own records, and the series may have further members that aren't given here. A pair of members is compared in the methods that have both. The methods disagree on it if two put it in opposite orders, each by more than any stated margin, and it's otherwise too close to tell if one is within that margin. Signs are counted likewise. A percentage is null where the mean size is within the margin. Agreement between methods doesn't show that they're right.", "quantities": [{"quantity": "the N 1s shift of any N that is bonded to H, or else of the defect's own N, or else of the one whose bonds it changes most, or if our count of bonds finds none, of the one within 5.5 Å that has the largest initial-state shift, against its own site in the perfect crystal (or, if it's on none, the mean of the sites), in eV", "methods_and_checks": ["Each is a ΔSCF shift in VASP, with a whole core hole, on r²SCAN's structure in a cell of 156 sites, and is positive for a higher binding energy. A small v is a vacancy. This method missed its lab check: r²SCAN's shifts of hosts' atoms were a mean 56% off those measured for the same bonds at surfaces, at interfaces and in films, mostly too large at charged defects and too small at neutral ones, and its shifts of guests were 89% off. That of Si–H in silicon had the wrong sign, and no metal's line was checked."], "members": [{"member": "Ag_Ga(-2)", "note": "The N is on or near a site of its own, 2.3 Å from the nearest part of the defect, and has 3 Ga at 1.86 to 1.87 Å and 1 Ag at 2.26 Å.", "r²SCAN": -1.74, "HSE06": -1.78, "PBEsol": -1.66}, {"member": "Al_Ga(0)", "note": "The N is on or near a site of its own, 1.9 Å from the nearest part of the defect, and has 1 Al at 1.89 Å and 3 Ga at 1.96 Å.", "r²SCAN": -0.08, "HSE06": -0.08, "PBEsol": -0.09}, {"member": "As_Ga(+2)", "note": "The N is on or near a site of its own, 1.8 Å from the nearest part of the defect, and has 1 As at 1.83 Å and 3 Ga at 2.04 to 2.05 Å.", "r²SCAN": 1.86, "HSE06": 1.91, "PBEsol": 1.76}, {"member": "As_Ga(0)", "note": "The N is on or near a site of its own, 1.9 Å from the nearest part of the defect, and has 1 As at 1.93 Å and 3 Ga at 1.96 to 2.00 Å. Another N shifts the other way, by -1.46 eV in r²SCAN.", "r²SCAN": 0.45, "HSE06": 0.47, "PBEsol": 0.39}, {"member": "Au_Ga(-2)", "note": "The N is on or near a site of its own, 2.3 Å from the nearest part of the defect, and has 3 Ga at 1.87 Å and 1 Au at 2.31 Å.", "r²SCAN": -1.73, "HSE06": -1.76, "PBEsol": -1.63}, {"member": "B_Ga(0)", "note": "The N is on or near a site of its own, 1.7 Å from the nearest part of the defect, and has 1 B at 1.66 Å and 3 Ga at 2.00 Å.", "r²SCAN": 0.19, "HSE06": 0.2, "PBEsol": 0.2}, {"member": "Be_Ga(-1)", "note": "The N is on or near a site of its own, 1.8 Å from the nearest part of the defect, and has 1 Be at 1.83 Å and 3 Ga at 1.93 Å.", "r²SCAN": -0.82, "HSE06": -0.84, "PBEsol": -0.79}, {"member": "Ca_Ga(-1)", "note": "The N is on or near a site of its own, 2.2 Å from the nearest part of the defect, and has 3 Ga at 1.88 to 1.89 Å and 1 Ca at 2.22 Å.", "r²SCAN": -1.3, "HSE06": -1.32, "PBEsol": -1.26}, {"member": "Cd_Ga(-1)", "note": "The N is on or near a site of its own, 2.2 Å from the nearest part of the defect, and has 3 Ga at 1.89 to 1.90 Å and 1 Cd at 2.18 Å.", "r²SCAN": -1.02, "HSE06": -1.03, "PBEsol": -0.97}, {"member": "Cu_Ga(-2)", "note": "The N is on or near a site of its own, 2.1 Å from the nearest part of the defect, and has 3 Ga at 1.88 Å and 1 Cu at 2.08 Å.", "r²SCAN": -1.59, "HSE06": -1.67, "PBEsol": -1.51}, {"member": "Ge_Ga(+1)", "note": "The N is on or near a site of its own, 1.9 Å from the nearest part of the defect, and has 1 Ge at 1.88 Å and 3 Ga at 1.99 to 2.00 Å.", "r²SCAN": 0.94, "HSE06": 0.96, "PBEsol": 0.9}, {"member": "Hf_Ga(+1)", "note": "The N is on or near a site of its own, 2.0 Å from the nearest part of the defect, and has 3 Ga at 1.97 Å and 1 Hf at 2.04 Å.", "r²SCAN": 0.45, "HSE06": 0.48, "PBEsol": 0.42}, {"member": "Hg_Ga(-1)", "note": "The N is on or near a site of its own, 2.2 Å from the nearest part of the defect, and has 3 Ga at 1.89 to 1.90 Å and 1 Hg at 2.23 Å.", "r²SCAN": -1.02, "HSE06": -1.02, "PBEsol": -0.96}, {"member": "In_Ga(0)", "note": "The N is on or near a site of its own, 2.1 Å from the nearest part of the defect, and has 3 Ga at 1.93 Å and 1 In at 2.11 Å.", "r²SCAN": -0.17, "HSE06": -0.16, "PBEsol": -0.16}, {"member": "Ir_Ga(+2)", "note": "The N is on or near a site of its own, 1.9 Å from the nearest part of the defect, and has 1 Ir at 1.93 Å and 3 Ga at 2.02 Å. With the hole the far atoms feel only part of the charge that they do of a hole in the perfect crystal (64% in r²SCAN and 72% in PBEsol). So some charge may have fallen towards that hole, or another final state may lie close by, and this shift is less sure.", "r²SCAN": 1.72, "HSE06": 1.84, "PBEsol": 1.64}, {"member": "K_Ga(-2)", "note": "The N is on or near a site of its own, 2.4 Å from the nearest part of the defect, and has 3 Ga at 1.85 to 1.86 Å and 1 K at 2.41 Å.", "r²SCAN": -2.08, "HSE06": -2.13, "PBEsol": -2.01}, {"member": "Li_Ga(-2)", "note": "The N is on or near a site of its own, 2.0 Å from the nearest part of the defect, and has 3 Ga at 1.88 to 1.89 Å and 1 Li at 2.03 Å.", "r²SCAN": -1.76, "HSE06": -1.82, "PBEsol": -1.72}, {"member": "Mg_Ga(-1)", "note": "The N is on or near a site of its own, 2.0 Å from the nearest part of the defect, and has 3 Ga at 1.91 Å and 1 Mg at 2.03 Å.", "r²SCAN": -1.02, "HSE06": -1.05, "PBEsol": -1.01}, {"member": "Mo_Ga(+3)", "note": "The N is on or near a site of its own, 1.9 Å from the nearest part of the defect, and has 1 Mo at 1.87 Å and 3 Ga at 2.08 Å. With the hole the far atoms feel only part of the charge that they do of a hole in the perfect crystal (60% in r²SCAN, 63% in HSE06 and 60% in PBEsol). So some charge may have fallen towards that hole, or another final state may lie close by, and this shift is less sure.", "r²SCAN": 2.04, "HSE06": 2.15, "PBEsol": 1.93}, {"member": "Na_Ga(-2)", "note": "The N is on or near a site of its own, 2.2 Å from the nearest part of the defect, and has 3 Ga at 1.86 to 1.87 Å and 1 Na at 2.20 Å.", "r²SCAN": -1.91, "HSE06": -1.97, "PBEsol": -1.87}, {"member": "Nb_Ga(+2)", "note": "The N is on or near a site of its own, 1.9 Å from the nearest part of the defect, and has 1 Nb at 1.95 Å and 3 Ga at 2.03 Å. With the hole the far atoms feel only part of the charge that they do of a hole in the perfect crystal (72% in PBEsol). So some charge may have fallen towards that hole, or another final state may lie close by, and this shift is less sure.", "r²SCAN": 1.24, "HSE06": 1.3, "PBEsol": 1.18}, {"member": "Os_Ga(+1)", "note": "The N is on or near a site of its own, 2.0 Å from the nearest part of the defect, and has 1 Os at 1.96 Å and 3 Ga at 1.98 to 1.99 Å.", "r²SCAN": 0.91, "HSE06": 0.93, "PBEsol": 0.9}, {"member": "P_Ga(+2)", "note": "The N is on or near a site of its own, 1.7 Å from the nearest part of the defect, and has 1 P at 1.69 Å and 3 Ga at 2.07 to 2.08 Å.", "r²SCAN": 1.8, "HSE06": 1.83, "PBEsol": 1.71}, {"member": "Pb_Ga(+1)", "note": "The N is on or near a site of its own, 2.1 Å from the nearest part of the defect, and has 3 Ga at 1.96 Å and 1 Pb at 2.14 Å.", "r²SCAN": 0.61, "HSE06": 0.67, "PBEsol": 0.59}, {"member": "Pb_Ga(-1)", "note": "The N is on or near a site of its own, 2.4 Å from the nearest part of the defect, and has 3 Ga at 1.89 Å and 1 Pb at 2.41 Å.", "r²SCAN": -1.58, "HSE06": -1.63, "PBEsol": -1.47}, {"member": "Re_Ga(+4)", "note": "The N is on or near a site of its own, 1.8 Å from the nearest part of the defect, and has 1 Re at 1.83 Å and 3 Ga at 2.14 Å. With the hole the far atoms feel only part of the charge that they do of a hole in the perfect crystal (51% in r²SCAN and 54% in HSE06). So some charge may have fallen towards that hole, or another final state may lie close by, and this shift is less sure.", "r²SCAN": 2.86, "HSE06": 3.04}, {"member": "Re_Ga(0)", "note": "The N is on or near a site of its own, 2.0 Å from the nearest part of the defect, and has 3 Ga at 1.94 to 1.95 Å and 1 Re at 2.00 Å.", "r²SCAN": 0.04, "HSE06": 0.0, "PBEsol": 0.1}, {"member": "Rh_Ga(+2)", "note": "The N is on or near a site of its own, 1.9 Å from the nearest part of the defect, and has 1 Rh at 1.92 Å and 3 Ga at 2.02 Å. With the hole the far atoms feel only part of the charge that they do of a hole in the perfect crystal (58% in r²SCAN and 59% in PBEsol). So some charge may have fallen towards that hole, or another final state may lie close by, and this shift is less sure.", "r²SCAN": 1.57, "HSE06": 1.74, "PBEsol": 1.49}, {"member": "Ru_Ga(+1)", "note": "The N is on or near a site of its own, 1.9 Å from the nearest part of the defect, and has 1 Ru at 1.95 Å and 3 Ga at 1.98 to 1.99 Å.", "r²SCAN": 0.82, "HSE06": 0.85, "PBEsol": 0.82}, {"member": "Sb_Ga(+2)", "note": "The N is on or near a site of its own, 2.0 Å from the nearest part of the defect, and has 1 Sb at 1.99 Å and 3 Ga at 2.01 to 2.02 Å.", "r²SCAN": 1.63, "HSE06": 1.7, "PBEsol": 1.56}, {"member": "Sb_Ga(0)", "note": "The N is on or near a site of its own, 2.1 Å from the nearest part of the defect, and has 3 Ga at 1.94 to 1.97 Å and 1 Sb at 2.09 Å. Another N shifts the other way, by -1.40 eV in r²SCAN.", "r²SCAN": 0.08, "HSE06": 0.1, "PBEsol": 0.05}, {"member": "Sc_Ga(0)", "note": "The N is on or near a site of its own, 2.1 Å from the nearest part of the defect, and has 3 Ga at 1.93 to 1.94 Å and 1 Sc at 2.06 Å.", "r²SCAN": -0.4, "HSE06": -0.4, "PBEsol": -0.4}, {"member": "Si_Ga(+1)", "note": "The N is on or near a site of its own, 1.8 Å from the nearest part of the defect, and has 1 Si at 1.78 Å and 3 Ga at 2.01 to 2.02 Å.", "r²SCAN": 0.88, "HSE06": 0.89, "PBEsol": 0.83}, {"member": "Sn_Ga(+1)", "note": "The N is on or near a site of its own, 2.1 Å from the nearest part of the defect, and has 3 Ga at 1.97 Å and 1 Sn at 2.05 Å.", "r²SCAN": 0.74, "HSE06": 0.78, "PBEsol": 0.71}, {"member": "Sr_Ga(-1)", "note": "The N is on or near a site of its own, 2.3 Å from the nearest part of the defect, and has 3 Ga at 1.88 Å and 1 Sr at 2.33 Å.", "r²SCAN": -1.43, "HSE06": -1.46, "PBEsol": -1.39}, {"member": "Ta_Ga(+2)", "note": "The N is on or near a site of its own, 1.9 Å from the nearest part of the defect, and has 1 Ta at 1.95 Å and 3 Ga at 2.03 Å.", "r²SCAN": 1.31, "HSE06": 1.36, "PBEsol": 1.24}, {"member": "Tc_Ga(0)", "note": "The N is on or near a site of its own, 2.0 Å from the nearest part of the defect, and has 3 Ga at 1.94 to 1.95 Å and 1 Tc at 2.00 Å.", "r²SCAN": -0.05, "HSE06": -0.08, "PBEsol": 0.01}, {"member": "Ti_Ga(+1)", "note": "The N is on or near a site of its own, 1.9 Å from the nearest part of the defect, and has 1 Ti at 1.93 Å and 3 Ga at 1.99 Å.", "r²SCAN": 0.5, "HSE06": 0.54, "PBEsol": 0.47}, {"member": "W_Ga(+3)", "note": "The N is on or near a site of its own, 1.9 Å from the nearest part of the defect, and has 1 W at 1.88 Å and 3 Ga at 2.08 Å. With the hole the far atoms feel only part of the charge that they do of a hole in the perfect crystal (65% in r²SCAN and 65% in PBEsol). So some charge may have fallen towards that hole, or another final state may lie close by, and this shift is less sure.", "r²SCAN": 2.13, "HSE06": 2.22, "PBEsol": 2.02}, {"member": "Y_Ga(0)", "note": "The N is on or near a site of its own, 2.2 Å from the nearest part of the defect, and has 3 Ga at 1.91 to 1.92 Å and 1 Y at 2.18 Å.", "r²SCAN": -0.58, "HSE06": -0.57, "PBEsol": -0.56}, {"member": "Zn_Ga(-1)", "note": "The N is on or near a site of its own, 2.0 Å from the nearest part of the defect, and has 3 Ga at 1.91 to 1.92 Å and 1 Zn at 2.02 Å.", "r²SCAN": -0.87, "HSE06": -0.9, "PBEsol": -0.83}, {"member": "Zr_Ga(+1)", "note": "The N is on or near a site of its own, 2.1 Å from the nearest part of the defect, and has 3 Ga at 1.97 Å and 1 Zr at 2.06 Å.", "r²SCAN": 0.38, "HSE06": 0.41, "PBEsol": 0.36}], "agreement": {"margin": 0.1, "all methods": {"on_each_member's_sign": {"agree": 38, "disagree": 0, "too_close_to_tell": 4}, "on_each_pair's_order": {"agree": 821, "disagree": 0, "too_close_to_tell": 40}}, "HSE06 against r²SCAN": {"on_each_member's_sign": {"agree": 38, "disagree": 0, "too_close_to_tell": 4}, "on_each_pair's_order": {"agree": 825, "disagree": 0, "too_close_to_tell": 36}, "mean_difference": 0.0167, "mean_absolute_difference_as_percent_of_the_mean_size": 4.0, "mean_absolute_difference_in_changes_between_members_as_percent_of_their_mean_size": 4.2}, "PBEsol against r²SCAN": {"on_each_member's_sign": {"agree": 37, "disagree": 0, "too_close_to_tell": 4}, "on_each_pair's_order": {"agree": 787, "disagree": 0, "too_close_to_tell": 33}, "mean_difference": -0.00366, "mean_absolute_difference_as_percent_of_the_mean_size": 4.7, "mean_absolute_difference_in_changes_between_members_as_percent_of_their_mean_size": 4.8}}}, {"quantity": "the Ga 2p shift of the defect's own Ga, or else of the one whose bonds it changes most, or if our count of bonds finds none, of the one within 5.5 Å that has the largest initial-state shift, against its own site in the perfect crystal (or, if it's on none, the mean of the sites), in eV", "methods_and_checks": ["Each is a ΔSCF shift in VASP, with a whole core hole, on r²SCAN's structure in a cell of 156 sites, and is positive for a higher binding energy. A small v is a vacancy. This method missed its lab check: r²SCAN's shifts of hosts' atoms were a mean 56% off those measured for the same bonds at surfaces, at interfaces and in films, mostly too large at charged defects and too small at neutral ones, and its shifts of guests were 89% off. That of Si–H in silicon had the wrong sign, and no metal's line was checked."], "members": [{"member": "Ag_Ga(-2)", "note": "The Ga is on or near a site of its own, 3.2 Å from the nearest part of the defect, and has 4 N at 1.86 to 1.97 Å. It was chosen for its initial-state shift.", "r²SCAN": -0.97, "HSE06": -0.99, "PBEsol": -0.95}, {"member": "Al_Ga(0)", "note": "The Ga is on or near a site of its own, 3.2 Å from the nearest part of the defect, and has 4 N at 1.95 Å. It was chosen for its initial-state shift.", "r²SCAN": 0.02, "HSE06": 0.02, "PBEsol": 0.02}, {"member": "As_Ga(+2)", "note": "The Ga is on or near a site of its own, 3.2 Å from the nearest part of the defect, and has 4 N at 1.92 to 2.04 Å. It was chosen for its initial-state shift.", "r²SCAN": 0.96, "HSE06": 0.98, "PBEsol": 0.94}, {"member": "Au_Ga(-2)", "note": "The Ga is on or near a site of its own, 3.2 Å from the nearest part of the defect, and has 4 N at 1.87 to 1.98 Å. It was chosen for its initial-state shift.", "r²SCAN": -0.97, "HSE06": -0.99, "PBEsol": -0.95}, {"member": "Be_Ga(-1)", "note": "The Ga is on or near a site of its own, 3.1 Å from the nearest part of the defect, and has 4 N at 1.93 to 1.98 Å. It was chosen for its initial-state shift.", "r²SCAN": -0.46, "HSE06": -0.47, "PBEsol": -0.45}, {"member": "Ca_Ga(-1)", "note": "The Ga is on or near a site of its own, 3.2 Å from the nearest part of the defect, and has 4 N at 1.88 to 1.96 Å. It was chosen for its initial-state shift.", "r²SCAN": -0.51, "HSE06": -0.51, "PBEsol": -0.49}, {"member": "Cd_Ga(-1)", "note": "The Ga is on or near a site of its own, 3.2 Å from the nearest part of the defect, and has 4 N at 1.89 to 1.96 Å. It was chosen for its initial-state shift.", "r²SCAN": -0.51, "HSE06": -0.52, "PBEsol": -0.5}, {"member": "Cu_Ga(-2)", "note": "The Ga is on or near a site of its own, 3.2 Å from the nearest part of the defect, and has 4 N at 1.88 to 1.98 Å. It was chosen for its initial-state shift.", "r²SCAN": -0.98, "HSE06": -1.0, "PBEsol": -0.95}, {"member": "Ge_Ga(+1)", "note": "The Ga is on or near a site of its own, 3.2 Å from the nearest part of the defect, and has 4 N at 1.93 to 1.99 Å. It was chosen for its initial-state shift.", "r²SCAN": 0.49, "HSE06": 0.5, "PBEsol": 0.48}, {"member": "Hf_Ga(+1)", "note": "The Ga is on or near a site of its own, 3.3 Å from the nearest part of the defect, and has 4 N at 1.94 to 1.97 Å. It was chosen for its initial-state shift.", "r²SCAN": 0.46, "HSE06": 0.48, "PBEsol": 0.45}, {"member": "Hg_Ga(-1)", "note": "The Ga is on or near a site of its own, 3.2 Å from the nearest part of the defect, and has 4 N at 1.89 to 1.96 Å. It was chosen for its initial-state shift.", "r²SCAN": -0.52, "HSE06": -0.52, "PBEsol": -0.5}, {"member": "In_Ga(0)", "note": "The Ga is on or near a site of its own, 5.2 Å from the nearest part of the defect, and has 4 N at 1.94 to 1.97 Å. It was chosen for its initial-state shift.", "r²SCAN": 0.04, "HSE06": 0.05, "PBEsol": 0.04}, {"member": "Ir_Ga(+2)", "note": "The Ga is on or near a site of its own, 3.2 Å from the nearest part of the defect, and has 4 N at 1.92 to 2.02 Å. It was chosen for its initial-state shift.", "r²SCAN": 0.84, "HSE06": 0.88, "PBEsol": 0.81}, {"member": "K_Ga(-2)", "note": "The Ga is on or near a site of its own, 3.2 Å from the nearest part of the defect, and has 4 N at 1.86 to 1.98 Å. It was chosen for its initial-state shift.", "r²SCAN": -0.97, "HSE06": -0.98, "PBEsol": -0.94}, {"member": "Li_Ga(-2)", "note": "The Ga is on or near a site of its own, 3.1 Å from the nearest part of the defect, and has 4 N at 1.88 to 1.98 Å. It was chosen for its initial-state shift.", "r²SCAN": -0.96, "HSE06": -0.98, "PBEsol": -0.93}, {"member": "Mg_Ga(-1)", "note": "The Ga is on or near a site of its own, 3.2 Å from the nearest part of the defect, and has 4 N at 1.91 to 1.96 Å. It was chosen for its initial-state shift.", "r²SCAN": -0.48, "HSE06": -0.49, "PBEsol": -0.47}, {"member": "Mo_Ga(+3)", "note": "The Ga is on or near a site of its own, 3.3 Å from the nearest part of the defect, and has 4 N at 1.91 to 2.08 Å. It was chosen for its initial-state shift.", "r²SCAN": 1.37, "HSE06": 1.42, "PBEsol": 1.33}, {"member": "Na_Ga(-2)", "note": "The Ga is on or near a site of its own, 3.2 Å from the nearest part of the defect, and has 4 N at 1.87 to 1.97 Å. It was chosen for its initial-state shift.", "r²SCAN": -0.97, "HSE06": -0.98, "PBEsol": -0.94}, {"member": "Nb_Ga(+2)", "note": "The Ga is on or near a site of its own, 3.3 Å from the nearest part of the defect, and has 4 N at 1.92 to 2.03 Å. It was chosen for its initial-state shift.", "r²SCAN": 0.93, "HSE06": 0.96, "PBEsol": 0.91}, {"member": "Os_Ga(+1)", "note": "The Ga is on or near a site of its own, 3.2 Å from the nearest part of the defect, and has 4 N at 1.93 to 1.98 Å. It was chosen for its initial-state shift.", "r²SCAN": 0.39, "HSE06": 0.41, "PBEsol": 0.37}, {"member": "P_Ga(+2)", "note": "The Ga is on or near a site of its own, 3.2 Å from the nearest part of the defect, and has 4 N at 1.92 to 2.07 Å. It was chosen for its initial-state shift.", "r²SCAN": 1.0, "HSE06": 1.03, "PBEsol": 0.98}, {"member": "Pb_Ga(+1)", "note": "The Ga is on or near a site of its own, 3.3 Å from the nearest part of the defect, and has 4 N at 1.93 to 1.96 Å. It was chosen for its initial-state shift.", "r²SCAN": 0.43, "HSE06": 0.44, "PBEsol": 0.42}, {"member": "Pb_Ga(-1)", "note": "The Ga is on or near a site of its own, 3.3 Å from the nearest part of the defect, and has 4 N at 1.89 to 1.97 Å. It was chosen for its initial-state shift.", "r²SCAN": -0.5, "HSE06": -0.51, "PBEsol": -0.47}, {"member": "Re_Ga(+4)", "note": "The Ga is on or near a site of its own, 3.3 Å from the nearest part of the defect, and has 4 N at 1.90 to 2.14 Å. It was chosen for its initial-state shift.", "r²SCAN": 1.79, "HSE06": 1.85, "PBEsol": 1.74}, {"member": "Re_Ga(0)", "note": "The Ga is on or near a site of its own, 5.0 Å from the nearest part of the defect, and has 4 N at 1.95 to 1.99 Å. It was chosen for its initial-state shift. With the hole the lowest empty level lies only 0.08 eV in PBEsol above the highest filled one, at this k-point. So some charge may have fallen towards that hole, or another final state may lie close by, and this shift is less sure.", "r²SCAN": 0.12, "HSE06": 0.13, "PBEsol": 0.11}, {"member": "Rh_Ga(+2)", "note": "The Ga is on or near a site of its own, 3.2 Å from the nearest part of the defect, and has 4 N at 1.92 to 2.02 Å. It was chosen for its initial-state shift.", "r²SCAN": 0.83, "HSE06": 0.88, "PBEsol": 0.8}, {"member": "Ru_Ga(+1)", "note": "The Ga is on or near a site of its own, 3.2 Å from the nearest part of the defect, and has 4 N at 1.93 to 1.98 Å. It was chosen for its initial-state shift.", "r²SCAN": 0.39, "HSE06": 0.42, "PBEsol": 0.38}, {"member": "Sb_Ga(+2)", "note": "The Ga is on or near a site of its own, 3.3 Å from the nearest part of the defect, and has 4 N at 1.92 to 2.01 Å. It was chosen for its initial-state shift.", "r²SCAN": 0.91, "HSE06": 0.93, "PBEsol": 0.89}, {"member": "Sc_Ga(0)", "note": "The Ga is on or near a site of its own, 5.1 Å from the nearest part of the defect, and has 4 N at 1.94 to 1.97 Å. It was chosen for its initial-state shift.", "r²SCAN": 0.06, "HSE06": 0.06, "PBEsol": 0.05}, {"member": "Si_Ga(+1)", "note": "The Ga is on or near a site of its own, 3.2 Å from the nearest part of the defect, and has 4 N at 1.94 to 2.01 Å. It was chosen for its initial-state shift.", "r²SCAN": 0.53, "HSE06": 0.54, "PBEsol": 0.52}, {"member": "Sn_Ga(+1)", "note": "The Ga is on or near a site of its own, 3.2 Å from the nearest part of the defect, and has 4 N at 1.93 to 1.97 Å. It was chosen for its initial-state shift.", "r²SCAN": 0.45, "HSE06": 0.46, "PBEsol": 0.44}, {"member": "Sr_Ga(-1)", "note": "The Ga is on or near a site of its own, 3.2 Å from the nearest part of the defect, and has 4 N at 1.88 to 1.98 Å. It was chosen for its initial-state shift.", "r²SCAN": -0.52, "HSE06": -0.52, "PBEsol": -0.5}, {"member": "Ta_Ga(+2)", "note": "The Ga is on or near a site of its own, 3.3 Å from the nearest part of the defect, and has 4 N at 1.92 to 2.03 Å. It was chosen for its initial-state shift.", "r²SCAN": 0.94, "HSE06": 0.96, "PBEsol": 0.92}, {"member": "Tc_Ga(0)", "note": "The Ga is on or near a site of its own, 5.0 Å from the nearest part of the defect, and has 4 N at 1.95 to 1.98 Å. It was chosen for its initial-state shift.", "r²SCAN": 0.08, "HSE06": 0.09, "PBEsol": 0.08}, {"member": "Ti_Ga(+1)", "note": "The Ga is on or near a site of its own, 3.2 Å from the nearest part of the defect, and has 4 N at 1.94 to 1.99 Å. It was chosen for its initial-state shift.", "r²SCAN": 0.47, "HSE06": 0.49, "PBEsol": 0.46}, {"member": "W_Ga(+3)", "note": "The Ga is on or near a site of its own, 3.3 Å from the nearest part of the defect, and has 4 N at 1.91 to 2.08 Å. It was chosen for its initial-state shift.", "r²SCAN": 1.39, "HSE06": 1.43, "PBEsol": 1.35}, {"member": "Zn_Ga(-1)", "note": "The Ga is on or near a site of its own, 3.2 Å from the nearest part of the defect, and has 4 N at 1.91 to 1.96 Å. It was chosen for its initial-state shift.", "r²SCAN": -0.49, "HSE06": -0.5, "PBEsol": -0.48}, {"member": "Zr_Ga(+1)", "note": "The Ga is on or near a site of its own, 3.3 Å from the nearest part of the defect, and has 4 N at 1.93 to 1.97 Å. It was chosen for its initial-state shift.", "r²SCAN": 0.45, "HSE06": 0.46, "PBEsol": 0.44}], "agreement": {"margin": 0.1, "all methods": {"on_each_member's_sign": {"agree": 34, "disagree": 0, "too_close_to_tell": 4}, "on_each_pair's_order": {"agree": 596, "disagree": 0, "too_close_to_tell": 107}}, "HSE06 against r²SCAN": {"on_each_member's_sign": {"agree": 34, "disagree": 0, "too_close_to_tell": 4}, "on_each_pair's_order": {"agree": 596, "disagree": 0, "too_close_to_tell": 107}, "mean_difference": 0.01, "mean_absolute_difference_as_percent_of_the_mean_size": 2.7, "mean_absolute_difference_in_changes_between_members_as_percent_of_their_mean_size": 2.7}, "PBEsol against r²SCAN": {"on_each_member's_sign": {"agree": 34, "disagree": 0, "too_close_to_tell": 4}, "on_each_pair's_order": {"agree": 599, "disagree": 0, "too_close_to_tell": 104}, "mean_difference": -0.00316, "mean_absolute_difference_as_percent_of_the_mean_size": 2.8, "mean_absolute_difference_in_changes_between_members_as_percent_of_their_mean_size": 2.8}}}]}